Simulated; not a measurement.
{"property": "how strain changes a point defect's energies", "host": "4H-SiC", "formula": "SiC", "defect": "Al on a site of Si paired with an interstitial H", "symbol": "Al_Si–H_i", "method": "Plane-wave PAW DFT, in a supercell of 160 sites with one k-point away from Γ, Gaussian smearing of 0.01 eV and no symmetry, at 0 K and without vibrations, dispersion or spin–orbit coupling. Each charge starts from its own lowest site, structure and spin, which a search of many sites, rebonded shapes and random moves had found in r²SCAN and HSE06, without strain and with an older build. HSE06 relaxed the atoms to 0.005 eV/Å without strain, and to 0.01 at each strain of the series. DD-r²SCAN and r²SCAN each moved the atoms again, without strain. Each method has its own lattice and elastic constants, and its cutoff's middle is 510 eV in HSE06, 570 eV in DD-r²SCAN and 570 eV in r²SCAN. DD-r²SCAN is a dielectric-dependent global hybrid on r²SCAN, whose 15.1% of exact exchange is the inverse of r²SCAN's optical permittivity. G₀W₀ gives only the slope of the host's gap, on r²SCAN's orbitals and lattice and among 6×6×2 k-points. Each relaxed cell was searched for lower electronic states. A strained one starts from the unstrained structure and magnetic order, so another form may come lower under strain. Dipoles come from the stress less the perfect supercell's, averaged over the defect's own symmetry. Charged formation energies have Kumagai and Oba's correction, with r²SCAN's static permittivity and its slope in the strain. Their dipoles take the band edge's own slope, in place of the program's estimated offset.", "known_error": "Against measurements, and as a share of their mean size, HSE06 missed the volumes of 12 dopants in Si, Ge, GaAs and diamond by 20% on average, the pressure shifts of 16 levels in Si, Ge, GaAs and InP by 19%, and the traceless dipoles of 6 defects in Si and diamond by 26%, with every clear sign right. Most of those levels' shifts are largely the band's own. No other host was checked, and so no oxide or nitride.", "definitions": "Strain and stress are positive in tension. The conventional cell's a lies along x and its b in the plane of x and y, and tensors are listed as xx, yy, zz, yz, xz and xy. The elastic dipole is minus the formation energy's slope in the strain, with the atoms' chemical potentials fixed. The relaxation volume is that energy's slope in the pressure, where 1 Å³ is 6.24 meV/GPa. It's the crystal's change of volume at a fixed number of sites. An atom's listed neighbours are only its nearest, and may leave out bonds that are over about a tenth longer. A charged defect's values depend on where its electrons go, and have the Fermi level tied to the valence band's top unless they name the conduction band. Where a strain splits either edge, dipoles and slopes take its mean, while the series takes the highest valence state and the lowest conduction one. Under biaxial strain the crystal is a film on the named plane with a free face, and under uniaxial stress a bar along the named direction with free sides, both by linear elasticity. Slopes are for the printed orientation under each equivalent plane or direction. The series takes at each sign the one that lowers the energy most, as if the defect could turn. Each charge is oriented and turned by itself, so the difference of two charges' printed slopes needn't be a level's. The values hold only for the printed form and its copies under the host's symmetry. Any form on an unlike site or along an unlike bond (basal instead of along c, or the reverse) wasn't strained, though it can lie close in energy and have slopes of the other sign.", "notes": ["At the charge -2: In the search this pair lay above its separated parts at every Fermi level, so it isn't bound, and would last only while they can't move."], "host_crystal": {"space_group": "P6_3mc", "a_b_c_Å": {"HSE06": [3.073, 3.073, 10.056], "DD-r²SCAN": [3.069, 3.069, 10.048], "r²SCAN": [3.078, 3.078, 10.077]}, "volume_per_atom_Å3": {"HSE06": 10.28, "DD-r²SCAN": 10.25, "r²SCAN": 10.33}, "bulk_modulus_GPa": {"HSE06": 232, "DD-r²SCAN": 235, "r²SCAN": 227}, "elastic_constants_in_HSE06_GPa": {"C11": 528, "C12": 115, "C13": 57, "C33": 577, "C44": 171, "C66": 207}, "band_gap_eV": {"HSE06": 3.15, "DD-r²SCAN": 3.51, "r²SCAN": 2.61}, "gap_under_pressure_meV_per_GPa": {"HSE06": 2.3, "DD-r²SCAN": 3.0, "r²SCAN": 2.3, "G₀W₀": 4.4}, "dipole_to_add_per_unit_charge_for_the_conduction_band_in_HSE06_eV": [-2.6, -2.6, 6.8, 0.0, 0.0, 0.0]}, "states": [{"charge": 0, "net_spin_μB": 0, "structure_in_HSE06": {"point_group_within_0.1_Å": "m", "in_words": "One H lies between the sites, with 1 C at 1.10 Å. One Al has 1 H at 1.71 Å and 3 C at 1.90 to 1.95 Å, and lies 0.40 Å from a site of Si, which in the perfect crystal has 4 neighbours at a mean 1.88 Å.", "nearest_atoms_Å": ["Al -0.33 -0.19 -0.77", "H 0.33 0.19 0.77", "C -0.22 -0.12 1.67", "C -0.27 -2.06 -1.05", "C -1.93 0.80 -1.05", "C 1.34 0.78 -1.03"]}, "Bader_charges_and_volumes_in_HSE06": "H -0.14 e and 3.4 Å³; Al +2.38 e and 4.0 Å³; the perfect host's C -2.86 e and 16.3 Å³; the perfect host's Si +2.86 e and 4.3 Å³", "elastic_dipole_eV": {"HSE06": [8.6, 9.3, 9.8, 1.6, 2.8, -0.6], "DD-r²SCAN": [8.8, 9.4, 10.2, 1.6, 2.7, -0.5], "r²SCAN": [8.7, 9.3, 10.1, 1.5, 2.6, -0.5]}, "relaxation_volume_Å3": {"HSE06": 6.4, "DD-r²SCAN": 6.5, "r²SCAN": 6.6}, "slopes_of_the_formation_energy": {"meV_per_%_of_biaxial_strain": {"(0 0 1)": {"HSE06": -159, "DD-r²SCAN": -164, "r²SCAN": -162}}, "meV_per_%_of_strain_under_uniaxial_stress": {"[1 0 0], [1 1 0]": {"HSE06": -59, "DD-r²SCAN": -62, "r²SCAN": -61}, "[0 1 0]": {"HSE06": -71, "DD-r²SCAN": -73, "r²SCAN": -72}}}}, {"charge": -2, "net_spin_μB": 0, "structure_in_HSE06": {"point_group_within_0.1_Å": "m", "in_words": "One H lies between the sites, with 3 Si at 1.74 to 1.78 Å. One Al has 4 C at 1.97 to 1.99 Å, and lies on a site of Si, which in the perfect crystal has 4 neighbours at a mean 1.88 Å.", "nearest_atoms_Å": ["Al 0.77 -0.44 0.95", "H -0.77 0.44 -0.94", "Si -2.19 1.26 -1.53", "Si -0.77 -1.24 -1.53", "Si 0.68 1.29 -1.53", "C -0.84 -1.40 0.33", "C 2.39 -1.38 0.29", "C 0.79 1.43 0.33", "C 0.78 -0.45 2.93"]}, "Bader_charges_and_volumes_in_HSE06": "H -0.73 e and 4.5 Å³; Al +2.38 e and 4.1 Å³", "elastic_dipole_eV": {"HSE06": [5.8, 6.3, 16.8, 0.2, -0.3, 0.4], "DD-r²SCAN": [5.9, 6.4, 17.1, 0.2, -0.3, 0.4], "r²SCAN": [5.5, 5.9, 16.6, 0.2, -0.3, 0.4]}, "relaxation_volume_Å3": {"HSE06": 6.7, "DD-r²SCAN": 6.7, "r²SCAN": 6.6}, "relaxation_volume_with_the_Fermi_level_at_the_conduction_band_Å3": {"HSE06": 5.9, "DD-r²SCAN": 5.8, "r²SCAN": 5.9}, "slopes_of_the_formation_energy": {"meV_per_%_of_biaxial_strain": {"(0 0 1)": {"HSE06": -87, "DD-r²SCAN": -92, "r²SCAN": -84}}, "meV_per_%_of_strain_under_uniaxial_stress": {"[1 0 0], [0 1 0]": {"HSE06": -32, "DD-r²SCAN": -34, "r²SCAN": -31}, "[1 1 0]": {"HSE06": -40, "DD-r²SCAN": -42, "r²SCAN": -39}}}}], "levels": [{"transition": "(0/-2)", "above_the_valence_band_eV": {"HSE06": 2.58, "DD-r²SCAN": 2.7, "r²SCAN": 2.14}, "growth_of_its_distance_from_the_valence_band_meV_per_GPa": {"HSE06": 1, "DD-r²SCAN": 1, "r²SCAN": 0}, "growth_of_its_distance_from_the_conduction_band_meV_per_GPa": {"HSE06": 1, "DD-r²SCAN": 2, "r²SCAN": 2}}], "agreement_of_the_methods": "Each of the defect's volumes and slopes has 3 methods. Of the 9 that aren't close to zero, they agree on every sign, and their range is a median 4% of the largest size.", "series_in_HSE06": {"hydrostatic_pressure": {"volume_change_%": [-1.5, 0.0, 1.5], "pressure_GPa": [3.6, 0.0, -3.38], "band_gap_eV": [3.153, 3.146, 3.138], "charge_0": {"change_in_formation_energy_meV": [137, 0, -141], "mean_distance_from_H_to_its_1_nearest_C_Å": [1.099, 1.097, 1.094], "mean_distance_from_Al_to_its_1_nearest_H_Å": [1.704, 1.714, 1.727]}, "charge_-2": {"change_in_formation_energy_meV": [146, 0, -145], "mean_distance_from_H_to_its_3_nearest_Si_Å": [1.759, 1.766, 1.773], "mean_distance_from_Al_to_its_4_nearest_C_Å": [1.968, 1.978, 1.989]}, "(0/-2)_above_the_valence_band_eV": [2.583, 2.577]}, "biaxial_strain_on_(0 0 1)": {"strain_%": [-2.0, -1.0, 0.0, 1.0, 2.0], "stress_GPa": [-13.7, -6.58, 0.0, 6.06, 11.62], "volume_change_per_unit_strain": 1.8, "band_gap_eV": [2.986, 3.073, 3.146, 3.145, 3.042], "rise_of_the_valence_top_beyond_its_mean_slope_meV": [13, 3, 0, 64, 161], "charge_0": {"change_in_formation_energy_meV": [320, 160, 0, -158, -315], "mean_distance_from_H_to_its_1_nearest_C_Å": [1.098, 1.098, 1.097, 1.096, 1.094], "mean_distance_from_Al_to_its_1_nearest_H_Å": [1.705, 1.709, 1.714, 1.72, 1.728]}, "charge_-2": {"change_in_formation_energy_meV": [135, 79, 0, -219, -510], "mean_distance_from_H_to_its_3_nearest_Si_Å": [1.741, 1.753, 1.766, 1.778, 1.79], "mean_distance_from_Al_to_its_4_nearest_C_Å": [1.952, 1.965, 1.978, 1.991, 2.005]}}, "uniaxial_stress_along_[1 0 0]_unless_another_is_named": {"strain_%": [-1.0, 0.0, 1.0], "stress_GPa": [-5.12, 0.0, 4.87], "volume_change_per_unit_strain": 0.71, "band_gap_eV": [3.04, 3.146, 3.069], "rise_of_the_valence_top_beyond_its_mean_slope_meV": [55, 0, 50], "charge_0": {"direction": ["[1 0 0]", null, "[0 1 0]"], "change_in_formation_energy_meV": [58, 0, -72], "mean_distance_from_H_to_its_1_nearest_C_Å": [1.098, 1.097, 1.097], "mean_distance_from_Al_to_its_1_nearest_H_Å": [1.712, 1.714, 1.717]}, "charge_-2": {"direction": ["[1 0 0]", null, "[1 1 0]"], "change_in_formation_energy_meV": [-81, 0, -143], "mean_distance_from_H_to_its_3_nearest_Si_Å": [1.762, 1.766, 1.772], "mean_distance_from_Al_to_its_4_nearest_C_Å": [1.973, 1.978, 1.984]}}}, "run_times": ["HSE06 relaxation and search for lower states of the perfect supercell, in the DFT code (160 atoms): 21 s on one H100.", "HSE06 relaxation and search for lower states, in the DFT code, 2 runs (161 atoms): 25 to 27 s each on one H100.", "HSE06 relaxations and searches for lower states under strain of the perfect supercell, in the DFT code, 5 runs (160 atoms): 33 to 60 s each on one H200.", "HSE06 relaxations and searches for lower states under strain, in the DFT code, 2 runs (161 atoms): 123 to 126 s each on one H100.", "DD-r²SCAN relaxation and search for lower states of the perfect supercell, in the DFT code (160 atoms): 26 s on one H100.", "DD-r²SCAN relaxation and search for lower states, in the DFT code, 2 runs (161 atoms): 28 to 29 s each on one H100.", "r²SCAN relaxation and search for lower states of the perfect supercell, in the DFT code (160 atoms): 89 s on 8 vCPUs (AMD EPYC).", "r²SCAN relaxation and search for lower states, in the DFT code, 2 runs (161 atoms): 91 to 121 s each on 8 vCPUs (AMD EPYC)."]}